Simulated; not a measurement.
{"material": "Pnma CaZrO₃(010) on Pnnm FeP₂(101)", "family": "junctions of semiconductors and insulators", "design": {"substrate": "FeP2", "film": "CaZrO3", "fit": 1}, "method": "One abrupt interface between two stoichiometric slabs in vacuum, at 0 K, with the film strained to the substrate. Indices are on the axes of each space group's standard setting. Each crystal was relaxed beforehand in r²SCAN+rVV10 in VASP. The learned potential PET-MAD ranked its faces and endings, and with D3 chose the arrangement, and but for magnetic metals and some other magnets set the film's thinning and inner displacements and each slab's far face, which DFT holds as they are. r²SCAN+rVV10 in our DFT code (PAW, 480 eV, dipole correction) relaxed up to 6 Å on each side of the interface, and the same atoms of each slab alone, for up to three pairs of endings. The values are those of the pair with the highest work of separation less the cost of its two cuts, which is the potential's less what the bare slabs gain in DFT. Band edges are those of the unstrained bulk crystals in HSE06, plus any spin–orbit shift from r²SCAN in VASP, lined up by the atoms' potentials in each slab's middle, and followed to the interface along any field there.", "check_against_measurements": {"summary": "The valence offsets were compared with published measurements on 103 pairs, whatever face was measured, and the conduction offsets on 40, many of them derived from measured gaps. They were 0.91 and 0.93 eV off (root mean square). Half of the valence offsets were within 0.38 eV, but 19 missed by over 1 eV, and the worst by 3.9 eV. Sorted afterwards, those with a face that is said to be made neutral by a partly filled plane, or with a warning of a field, did no better than predicting no change, and those with a gap of over 6 eV were about 1.2 eV off. The work and the dipole are unchecked. About a fifth of the library was added after this comparison: most of its magnets, ordered alloys and semimetals, every crystal of over 24 atoms, and those with Pr, Nd or a noble gas.", "properties": {"valence offset": {"bar": "missed, with a mean error in a change of 0.92 eV, against a bar of 0.35 and 1.76 for predicting no change", "least_change_taken_as_resolved": "0.95 eV"}, "conduction offset": {"bar": "missed, with a mean error in a change of 0.70 eV, against a bar of 0.35 and 1.42 for predicting no change", "least_change_taken_as_resolved": "0.95 eV"}}}, "warnings": ["Nothing tests how far the two crystals would react in time, or whether this interface could be grown. Other faces, endings or oxygen contents can give very different values."], "caution": "Some of these results are doubtful; see the notes after them.", "substrate": {"formula": "FeP2", "space_group": "Pnnm", "lattice_lengths_A": [4.918, 5.621, 2.711], "face": "(101)", "cells_in_the_ending": 1, "outer_planes_before_relaxing": "P₂, Fe₂ at 0.4 Å, P₂ at 0.8 Å, P₂ at 2.4 Å", "on_the_relaxed_bare_face": "each element's outermost atom lies at a depth of 0.0 Å for P and 0.3 Å for Fe", "hse06_gap_eV": 1.61, "r2scan_rvv10_gap_without_spin_orbit_coupling_eV": 0.68, "spin_orbit_coupling_included": false, "bare_ionisation_energy_eV": 5.75, "bare_electron_affinity_eV": 4.14}, "film": {"formula": "CaZrO3", "space_group": "Pnma", "lattice_lengths_A": [5.766, 7.999, 5.572], "face": "(010)", "cells_in_the_ending": 1, "outer_planes_before_relaxing": "O₂, Zr₂ at 0.5 Å, O₂ at 0.9 Å, Ca₂O₂ at 2.5 Å", "on_the_relaxed_bare_face": "each element's outermost atom lies at a depth of 0.0 Å for O, 0.5 Å for Zr and 2.2 Å for Ca", "note": "The lattice lengths are the unstrained crystal's, and the bare levels the strained film's.", "hse06_gap_eV": 5.63, "r2scan_rvv10_gap_without_spin_orbit_coupling_eV": 4.57, "spin_orbit_coupling_included": true, "bare_ionisation_energy_eV": 6.99, "bare_electron_affinity_eV": 1.36}, "fit": "1 cell of CaZrO₃(010) on 1 of FeP₂(101), with [001] along [10-1], in 31.6 Å² and 110 atoms; the film is strained by +0.8% and −2.5% in the plane and +0.7% along its normal", "values": {"valence_offset_eV": -2.58, "conduction_offset_eV": 1.44, "work_of_separation_J_per_m2": 1.71, "shortest_distance_across_A": 1.7, "interface_dipole_eV": -1.33, "alignment": "straddling (type I), with the lower conduction edge in FeP₂ and the higher valence edge in FeP₂"}, "standard_errors": {}, "definitions": {"valence_offset_eV": "The film's valence edge less the substrate's.", "conduction_offset_eV": "The film's conduction edge less the substrate's.", "work_of_separation_J_per_m2": "The energy to part the interface into two relaxed slabs, with the film still strained.", "shortest_distance_across_A": "The shortest distance between an atom of the substrate and one of the film.", "interface_dipole_eV": "How far joining raises the film's levels against the substrate's, from where a common vacuum level puts them."}, "search": ["the learned potential PET-MAD, with D3's dispersion, relaxed 48 placings of 2 pairs of endings, and has a work of separation of 1.81 J/m² for this one", "FeP₂ ends, before relaxing and in one cell of its face, in P₂, Fe₂ at 0.4 Å, P₂ at 0.8 Å, P₂ at 2.4 Å", "CaZrO₃ ends, before relaxing and in one cell of its face, in O₂, Zr₂ at 0.5 Å, O₂ at 0.9 Å, Ca₂O₂ at 2.5 Å"], "other_endings": ["in the same DFT with CaZrO₃ ending in Ca₂O₂, O₂ at 1.5 Å, Zr₂ at 2.0 Å, O₂ at 2.5 Å, which ranks 0.40 J/m² behind: valence offset −3.57 eV, conduction offset +0.45 eV, dipole −3.58 eV and work of separation 1.31 J/m², with a bare ionisation energy of 5.73 eV for CaZrO₃ and O–P nearest across (its joined cell's furthest atom, of P, moved 0.31 Å; less sure, for next to no gap in the joined cell and states deep in a bare slab's gap)"], "bonding": "shortest distance across 1.70 Å (O–P, the film's atom first); contacts within 1.17 times their covalent radii and 0.7 Å of both atoms' shortest: O–P 3.2 per nm² at 1.70 Å, O–Fe 3.2 per nm² at 2.09 Å, Zr–P 6.3 per nm² at 2.67–2.84 Å, Zr–Fe 6.3 per nm² at 3.21–3.34 Å", "structure": {"cell_A": [[5.616, 0.0, 0.0], [0.0, 5.621, 0.0], [0.0, 0.0, 56.0]], "symbols": "P P Fe Fe P P P P Fe Fe P P P P Fe Fe P P P P Fe Fe P P P P Fe Fe P P P P Fe Fe P P P P Fe Fe P P P P Fe Fe P P P P Fe Fe P P P P Fe Fe P P Ca Ca O O O O Zr Zr O O Ca Ca O O O O Zr Zr O O Ca Ca O O O O Zr Zr O O Ca Ca O O O O Zr Zr O O Ca Ca O O O O Zr Zr O O", "substrate_atoms": 60, "positions_from_the_learned_potential_A": [[5.4, 3.59, 6.99], [2.59, 4.85, 6.99], [0.58, 5.57, 7.33], [3.39, 2.87, 7.33], [1.34, 2.06, 7.47], [4.14, 0.76, 7.47], [4.11, 3.54, 9.23], [1.31, 4.9, 9.23], [4.84, 0.01, 9.64], [2.03, 2.8, 9.64], [5.6, 2.06, 10.02], [2.79, 0.75, 10.02], [2.81, 3.55, 11.57], [5.62, 4.89, 11.57], [3.54, 0.0, 11.98], [0.74, 2.81, 11.98], [4.28, 2.08, 12.38], [1.47, 0.73, 12.38], [1.5, 3.55, 13.95], [4.31, 4.89, 13.95], [2.24, 0.0, 14.35], [5.04, 2.81, 14.35], [2.97, 2.08, 14.76], [0.16, 0.73, 14.76], [0.19, 3.55, 16.32], [3.0, 4.89, 16.32], [0.93, 0.0, 16.73], [3.73, 2.81, 16.73], [1.66, 2.08, 17.13], [4.47, 0.73, 17.13], [4.5, 3.55, 18.7], [1.69, 4.89, 18.7], [5.23, 0.0, 19.1], [2.43, 2.81, 19.1], [0.35, 2.08, 19.51], [3.16, 0.73, 19.51], [3.19, 3.55, 21.07], [0.38, 4.89, 21.07], [3.93, 0.0, 21.48], [1.12, 2.81, 21.48], [4.66, 2.08, 21.88], [1.85, 0.73, 21.88], [1.88, 3.55, 23.44], [4.69, 4.89, 23.44], [2.62, 0.0, 23.85], [5.42, 2.81, 23.85], [3.36, 2.08, 24.24], [0.56, 0.73, 24.25], [0.6, 3.55, 25.78], [3.4, 4.87, 25.8], [1.37, 5.61, 26.2], [4.13, 2.81, 26.21], [2.08, 2.09, 26.63], [4.89, 0.72, 26.55], [4.9, 3.61, 28.21], [2.08, 4.9, 28.26], [0.03, 0.05, 28.43], [2.87, 2.81, 28.7], [0.78, 2.06, 28.56], [3.67, 0.73, 29.02], [1.83, 3.84, 48.84], [4.27, 1.02, 48.84], [2.14, 1.58, 49.01], [3.96, 4.4, 49.01], [5.47, 2.35, 47.43], [0.62, 5.16, 47.43], [4.48, 4.12, 47.05], [1.61, 1.31, 47.05], [3.41, 0.28, 46.65], [2.69, 3.09, 46.66], [1.68, 4.38, 45.01], [4.41, 1.57, 45.01], [1.06, 1.08, 45.0], [5.04, 3.89, 45.0], [2.75, 3.01, 43.47], [3.34, 0.2, 43.47], [1.64, 1.31, 43.01], [4.45, 4.12, 43.01], [0.54, 5.24, 42.55], [5.56, 2.43, 42.55], [1.58, 3.86, 40.99], [4.52, 1.05, 40.99], [2.24, 1.55, 40.99], [3.86, 4.36, 40.99], [5.56, 2.43, 39.44], [0.53, 5.24, 39.44], [4.45, 4.12, 38.98], [1.64, 1.31, 38.98], [3.34, 0.2, 38.52], [2.75, 3.01, 38.52], [1.71, 4.38, 36.97], [4.39, 1.57, 36.97], [1.05, 1.08, 36.97], [5.05, 3.89, 36.97], [2.74, 3.01, 35.4], [3.35, 0.2, 35.41], [1.64, 1.31, 34.97], [4.46, 4.11, 34.96], [0.56, 5.2, 34.54], [5.53, 2.39, 34.54], [1.62, 3.87, 32.95], [4.5, 1.03, 32.97], [2.23, 1.53, 32.96], [3.88, 4.35, 32.93], [0.04, 2.54, 31.59], [0.48, 5.34, 31.55], [4.51, 4.05, 30.95], [1.58, 1.31, 31.01], [3.48, 0.37, 30.68], [2.74, 3.1, 30.69]], "relaxed_positions_A": [[5.4, 3.59, 6.99], [2.59, 4.85, 6.99], [0.58, 5.57, 7.33], [3.39, 2.87, 7.33], [1.34, 2.06, 7.47], [4.14, 0.76, 7.47], [4.11, 3.54, 9.23], [1.31, 4.9, 9.23], [4.84, 0.01, 9.64], [2.03, 2.8, 9.64], [5.6, 2.06, 10.02], [2.79, 0.75, 10.02], [2.81, 3.55, 11.57], [5.62, 4.89, 11.57], [3.54, 0.0, 11.98], [0.74, 2.81, 11.98], [4.28, 2.08, 12.38], [1.47, 0.73, 12.38], [1.5, 3.55, 13.95], [4.31, 4.89, 13.95], [2.24, 0.0, 14.35], [5.04, 2.81, 14.35], [2.97, 2.08, 14.76], [0.16, 0.73, 14.76], [0.19, 3.55, 16.32], [3.0, 4.89, 16.32], [0.93, 0.0, 16.73], [3.73, 2.81, 16.73], [1.66, 2.08, 17.13], [4.47, 0.73, 17.13], [4.5, 3.55, 18.7], [1.69, 4.89, 18.7], [5.23, 0.0, 19.1], [2.43, 2.81, 19.1], [0.35, 2.08, 19.51], [3.16, 0.73, 19.51], [3.19, 3.55, 21.07], [0.38, 4.89, 21.07], [3.93, 0.0, 21.48], [1.12, 2.81, 21.48], [4.66, 2.08, 21.88], [1.85, 0.73, 21.88], [1.88, 3.55, 23.44], [4.69, 4.89, 23.44], [2.62, 0.0, 23.85], [5.42, 2.81, 23.85], [3.36, 2.08, 24.25], [0.55, 0.73, 24.26], [0.57, 3.54, 25.82], [3.37, 4.86, 25.81], [1.34, 5.6, 26.23], [4.1, 2.81, 26.23], [2.05, 2.06, 26.66], [4.85, 0.71, 26.57], [4.83, 3.6, 28.25], [2.02, 4.89, 28.29], [-0.03, 0.05, 28.48], [2.8, 2.8, 28.7], [0.7, 2.04, 28.68], [3.58, 0.73, 29.05], [1.83, 3.87, 48.93], [4.27, 1.05, 48.93], [2.14, 1.61, 49.1], [3.96, 4.43, 49.1], [5.47, 2.38, 47.51], [0.62, 5.19, 47.51], [4.48, 4.15, 47.13], [1.62, 1.34, 47.13], [3.41, 0.31, 46.74], [2.69, 3.12, 46.74], [1.69, 4.41, 45.09], [4.41, 1.6, 45.09], [1.06, 1.11, 45.08], [5.04, 3.92, 45.08], [2.75, 3.04, 43.55], [3.35, 0.23, 43.55], [1.65, 1.34, 43.09], [4.45, 4.15, 43.09], [0.54, 5.27, 42.63], [5.56, 2.46, 42.63], [1.58, 3.89, 41.08], [4.52, 1.08, 41.08], [2.24, 1.58, 41.08], [3.86, 4.39, 41.08], [5.56, 2.46, 39.52], [0.53, 5.27, 39.52], [4.45, 4.15, 39.06], [1.64, 1.34, 39.07], [3.34, 0.23, 38.61], [2.75, 3.04, 38.61], [1.71, 4.41, 37.05], [4.39, 1.6, 37.05], [1.05, 1.11, 37.05], [5.05, 3.92, 37.05], [2.75, 3.04, 35.5], [3.35, 0.22, 35.49], [1.64, 1.34, 35.06], [4.46, 4.14, 35.04], [0.56, 5.24, 34.62], [5.54, 2.42, 34.62], [1.61, 3.91, 33.02], [4.51, 1.05, 33.05], [2.25, 1.55, 33.05], [3.87, 4.38, 33.0], [0.04, 2.57, 31.67], [0.46, 5.38, 31.62], [4.49, 4.07, 31.03], [1.59, 1.35, 31.1], [3.45, 0.36, 30.71], [2.73, 3.12, 30.76]], "largest_force_eV_per_A": 0.057}, "notes_on_the_results": {"warnings": ["The slab of FeP₂ carries a field, by which its levels are put 0.13 eV lower at the interface than in its middle. The values are less sure for that.", "Alone, the slab of FeP₂ has states deep in its gap, as a face that isn't fully reconstructed does. Its bare levels, the dipole and the work may therefore be far from a real surface's, and so may the line-up where the crystals hardly bond.", "The joined cell has next to no gap in r²SCAN, so the offsets depend on how the states there are filled."]}, "run_times": ["structure search with the learned potential PET-MAD and D3 (110 atoms): 252 s on 16 vCPUs (Intel Xeon).", "r²SCAN+rVV10 potentials and edges of a bulk crystal in our DFT code, 2 runs (6 to 20 atoms): 6 to 7 s each on 16 vCPUs (AMD EPYC).", "HSE06 band edges of a bulk crystal in our DFT code (6 atoms): 6 s on 16 vCPUs (AMD EPYC).", "HSE06 band edges of a bulk crystal in our DFT code (20 atoms): 22 s on 60 vCPUs (AMD EPYC).", "r²SCAN+rVV10 relaxation of a slab in our DFT code, 5 runs (50 to 110 atoms): 30 to 709 s each on 16 vCPUs (AMD EPYC, Intel Xeon).", "r²SCAN+rVV10 single point of a slab in our DFT code, 5 runs (50 to 110 atoms): 15 to 81 s each on 16 vCPUs (AMD EPYC)."]}